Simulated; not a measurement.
{"reaction": "Ru(CH3)Cp(CO)2 + N2H4 → Ru(NH2NH)Cp(CO)2 + CH4", "what": "Protolysis in the gas: the NH2NH of N2H4 takes the place of CH3 on Ru, and that leaves with its H.", "abbreviations": {"Cp": "cyclopentadienyl, C5H5"}, "about": "One reaction of two uncharged molecules in the gas. The first is a precursor for atomic layer or chemical vapour deposition, a fragment of one or the product of its earlier exchanges, and the other a co-reactant, etchant, by-product or radical that it may meet. Such reactions run where doses overlap, and are only analogues of those on a surface. The reaction was listed by rule, so the same pair may react faster in another way, and its molecules may never have been made. Each is taken as a monomer, though some, such as BH3 and many of Al's, dimerise. Formulas show which atoms are joined, and no multiple bonds.", "method": {"program": "PySCF 2.15.1, in Gaussian basis sets with density fitting. Elements beyond Kr have scalar-relativistic core potentials, and lighter ones no relativity.", "search": "The learned potential OrbMol-v2 searched each molecule's shapes, conformers and spins. It sought the path from random guesses with the bonds half made, and by drawing the free molecules together, and followed each saddle down on both sides. Isomers of one complex are taken to interconvert freely.", "structures": "The lowest few forms of each molecule and the lowest path's saddles were relaxed in ωB97X-D3(BJ), in def2-TZVP with def2-SVP on C and H. So were that path's intermediates, and the reactants' complex and the deepest one where the potential binds them by over 34 kJ/mol, in one whole spin. That functional also gave the harmonic vibrations (by finite differences), the dipoles, the Mayer bond orders and the Hirshfeld charges, whose free atoms are spherical, spin-restricted Hartree–Fock ones.", "energies": "Single points on those structures in def2-TZVPD, with no counterpoise correction. ωB97M-V is the main method, and each molecule has the spin that is lowest in it. Open shells are unrestricted, and so is a singlet saddle, pair's complex or molecule with a partly filled d shell, where ωB97X-D3(BJ) finds that lower. Those states were tested for stability only in that functional, from which the others start. The d⁰ molecules of Cr, Ru and Os were tested too, unless a doubt says otherwise, but are taken as open shells only where all four functionals prefer that by 8 kJ/mol or more, since exact exchange favours it. Other singlet molecules are restricted and untested. r²SCAN has no exact exchange, and usually puts barriers too low. Spin–orbit coupling is left out, but for the levels of free O, OH and halogen atoms, which are from separate first-order PBE0 runs in our DFT code.", "thermal_terms": "Ideal gases at 1 bar, of rigid rotors with unscaled harmonic vibrations, each in one conformer. The entropy of modes under about 100 cm⁻¹ is damped by Grimme's formula. All the methods share these terms."}, "known_errors": ["Against measurements on small molecules, ωB97M-V missed three of our five marks. Its reaction enthalpies are off by 7 kJ/mol on average (8%) in 27 cases with no transition metal, which passed, and by 20 (24%) in 14 with one, which missed. Its 16 rates of abstraction are off threefold on average, which passed. Its 12 other rates are off twentyfold, and their changes between like cases by 106%, which missed. The worst are its only two of transition metals: Ti(NMe2)4 with NH3 is ten million times too slow, for no known reason, and Fe(CO)4 with H2, which changes spin, 20,000 times too fast. Its 20 activation energies are off by 7 kJ/mol (42%), which missed. In that order CCSD(T), which lacks that Ti case, is off by 6%, 16%, elevenfold, eightfold and 21%. Four more cases have no calculated rate. Nearly all the rates are of silanes and germanes, and none is of Mo, W, Ru, Rh or Ir, nor of an exchange between centres, a silylation, an addition to an oxo or a transfer of O.", "In 47 random cases with a rate, most of them small, a separate search from other random starts gave one over ten times higher in 1 (2%), by 300,000 times, and over ten times lower in 2.", "DFT refines only the potential's lowest saddle for a stage, unless that fails. "], "molecules": {"Ru(CH3)Cp(CO)2": {"spin": "singlet", "reacting_bonds": ["Ru–C 2.12 Å, order 0.94"], "charges_e": ["Ru +0.33"], "dipole_D": 3.07, "symmetry_number": 1}, "N2H4": {"spin": "singlet", "reacting_bonds": ["H–N 1.02 Å, order 0.99"], "dipole_D": 2.04, "symmetry_number": 2}, "Ru(NH2NH)Cp(CO)2": {"spin": "singlet", "reacting_bonds": ["Ru–N 2.06 Å, order 0.88; summed over that group's 2 donor atoms, 0.96"], "charges_e": ["Ru +0.36"], "dipole_D": 3.82, "symmetry_number": 1}, "CH4": {"spin": "singlet", "reacting_bonds": ["H–C 1.10 Å, order 1.00"], "dipole_D": 0.0, "symmetry_number": 12}}, "reaction_enthalpy_at_298_K_kJ_mol": {"ωB97M-V": 7.4, "PW6B95-D3(BJ)": -0.9, "PBE0-D3(BJ)": 2.3, "r²SCAN-D4": -15.4, "range": "22.8 kJ/mol, of values near zero", "signs": "differ"}, "of_which_zero_point_kJ_mol": -5.9, "reaction_entropy_at_298_K_J_mol_K": -21.0, "ωB97M-V_reaction_free_energy_at_1_bar_kJ_mol": {"100 °C": 15.5, "200 °C": 18.0, "300 °C": 20.5, "400 °C": 23.0}, "run_times": ["search over shapes, conformers and spins, with the learned potential OrbMol-v2, 4 runs (5 to 20 atoms): 9 to 238 s each on 4 vCPUs (AMD EPYC, Intel Xeon).", "ωB97X-D3(BJ) relaxations and vibrations, and single points in four functionals, in PySCF (19 atoms): 2,860 s on 8 vCPUs (AMD EPYC).", "ωB97X-D3(BJ) relaxations and vibrations, and single points in four functionals, in PySCF, 2 runs (5 to 6 atoms): 15 to 35 s each on 4 vCPUs (AMD EPYC).", "ωB97X-D3(BJ) relaxations and vibrations, and single points in four functionals, in PySCF (20 atoms): 3,588 s on 16 vCPUs (Intel Xeon).", "search for a reaction's path, with the learned potential OrbMol-v2, 3 runs (25 atoms): 1,412 to 2,359 s each on 16 vCPUs (AMD EPYC).", "ωB97X-D3(BJ) saddle search and vibrations, and single points in four functionals, in PySCF (25 atoms): 1,815 s on 16 vCPUs (AMD EPYC)."]}